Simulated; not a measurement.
{"formula": "Y3NiPd2In3", "space_group": "P-62m", "property": "plasma frequency and Fermi velocity", "method": {"name": "r²SCAN", "program": "The DFT code and BoltzTraP2 26.3.1", "known_error": "In our tests on 28 metals, its plasma frequencies missed the measured ones by 13% in the median and were mostly too high, most of all in the magnets Fe and FeSn, at 1.7 and 2.6 times the measured."}, "notes": ["BoltzTraP2 interpolated the bands from 1525 irreducible k-points. The sums over the Fermi surface are at 300 K, without spin–orbit coupling. The plasma frequency is Drude's, unscreened. All electrons are taken to have one mean free path λ, which isn't calculated. Correlations that make electrons heavier are left out."], "values": {"plasma_frequency_eV": 3.71, "rms_fermi_velocity_1e5_m_per_s": 3.56, "resistivity_times_mean_free_path_1e-16_ohm_m2": 15.1, "lowest_plasma_frequency_eV": 2.98, "highest_plasma_frequency_eV": 4.86, "resistivity_times_mean_free_path_along_best_axis_1e-16_ohm_m2": 9.97, "resistivity_times_mean_free_path_along_worst_axis_1e-16_ohm_m2": 20.3}, "structure": {"cell": {"a": 7.636, "c": 3.765}, "sites": [["Y", "3f", 0.4081, 0, 0], ["Ni", "1a", 0, 0, 0], ["Pd", "2d", "1/3", "2/3", 0.5], ["In", "3g", 0.7521, 0, 0.5]], "relaxed_in": "r²SCAN", "starting_structure": "a guess, made by putting other elements into another crystal's structure, and relaxing or resizing it with learned potentials"}, "ground_state": {"method": "r²SCAN", "program": "dft", "energy_above_hull_meV_per_atom": 0, "magnetic_order": "none"}, "notes_on_the_results": {"notes": ["The plasma frequency is 2.98 eV in the ab plane and 4.86 along c, with a root mean square of 3.71. On their own k-mesh, these sums have 0.88 states per eV and atom at the Fermi level.", "The resistivity times λ is 20.3 × 10⁻¹⁶ Ω m² in the ab plane and 9.97 along c, with a harmonic mean of 15.1."]}, "run_times": {"this_property": ["r²SCAN single point with band energies, 2 runs (9 atoms, 275 k-points): 24 s (bands at 49 k-points) and 35 s (bands at 108 k-points) on 4 vCPUs (AMD EPYC).", "r²SCAN single point with band energies, 7 runs (9 atoms, 275 k-points): from 18 s (bands at 247 k-points) to 83 s (bands at 1,525 k-points) on 16 vCPUs (AMD EPYC), summing to 3.8 min.", "BoltzTraP2, band interpolation and Boltzmann transport, 5 runs (9 atoms, 6 bands): from 4 s (49 irreducible k-points) to 21 s (1,525 irreducible k-points) on 4 vCPUs (Intel Xeon), summing to 43 s.", "Together these used 68 vCPU-minutes."]}}